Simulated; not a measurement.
{"series": "Local modes of v_O–H_i in α-quartz SiO₂, by charge", "what_changes": "the charge", "about": "These values are gathered from the members' own records, and the series may have further members that aren't given here. A pair of members is compared in the methods that have both. The methods disagree on it if two put it in opposite orders, each by more than any stated margin, and it's otherwise too close to tell if one is within that margin. Signs are counted likewise. A percentage is null where the mean size is within the margin. Agreement between methods doesn't show that they're right.", "quantities": [{"quantity": "the harmonic wavenumber of the highest local vibrational mode of the defect's light atoms and their neighbours, in cm⁻¹", "methods_and_checks": ["Plane-wave PAW DFT in VASP, by finite displacements, in cells of 64 to 224 sites. Each method relaxes the defect itself, on one fixed lattice. A mode counts as local only outside the host's phonon bands, so a defect with none may still vibrate faster than one whose mode lies in a gap between them. Another method's value is for the mode that is highest in r²SCAN, though it may not be that method's own highest. It's r²SCAN's value times their ratio, which may be from a smaller cell or fewer k-points. A small v is a vacancy. For modes of H, r²SCAN passed a check against 43 measured lines, mostly stretches, in Si, Ge, III–V and II–VI compounds and oxides. Taking the anharmonic fundamental where one is given, it was 3.3% off on average and 12% at worst, and its changes between defects in one host were 15% off, with the right sign in all 61 that were over 3%. Ten of those stretches have only a harmonic value, which was 5% too high on average. With the same anharmonic shifts, HSE06 was about 4% off (mostly too high), PBEsol 6% (mostly too low) and RPBE 3%."], "members": [{"member": "-1", "note": "In r²SCAN it lies 61% above the host's phonon bands. The light atom with the largest share is H (97%), which is nearest to Si at 1.53 Å.", "r²SCAN": 1980.0, "HSE06": 1998.0, "PBEsol": 1909.0, "RPBE": 1986.0}, {"member": "+1", "note": "In r²SCAN it lies 89% above the host's phonon bands. The light atom with the largest share is H (97%), which is nearest to Si at 1.47 Å.", "r²SCAN": 2311.0, "HSE06": 2329.0, "PBEsol": 2246.0, "RPBE": 2311.0}], "agreement": {"margin": 10.0, "all methods": {"on_each_member's_sign": {"agree": 2, "disagree": 0}, "on_each_pair's_order": {"agree": 1, "disagree": 0}}, "HSE06 against r²SCAN": {"on_each_member's_sign": {"agree": 2, "disagree": 0}, "on_each_pair's_order": {"agree": 1, "disagree": 0}, "mean_difference": 18.0, "mean_absolute_difference_as_percent_of_the_mean_size": 0.8, "mean_absolute_difference_in_changes_between_members_as_percent_of_their_mean_size": 0.0}, "PBEsol against r²SCAN": {"on_each_member's_sign": {"agree": 2, "disagree": 0}, "on_each_pair's_order": {"agree": 1, "disagree": 0}, "mean_difference": -68.0, "mean_absolute_difference_as_percent_of_the_mean_size": 3.2, "mean_absolute_difference_in_changes_between_members_as_percent_of_their_mean_size": 1.8}, "RPBE against r²SCAN": {"on_each_member's_sign": {"agree": 2, "disagree": 0}, "on_each_pair's_order": {"agree": 1, "disagree": 0}, "mean_difference": 3.0, "mean_absolute_difference_as_percent_of_the_mean_size": 0.1, "mean_absolute_difference_in_changes_between_members_as_percent_of_their_mean_size": 1.8}}}]}